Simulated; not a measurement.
{"series": "Paramagnetic pairs with Mg on a site of Al in wurtzite AlN, at the charge -1", "what_changes": "its partner (a small v is a vacancy)", "about": "These values are gathered from the members' own records, and the series may have further members that aren't given here. A pair of members is compared in the methods that have both. The methods disagree on it if two put it in opposite orders, each by more than any stated margin, and it's otherwise too close to tell if one is within that margin. Signs are counted likewise. A percentage is null where the mean size is within the margin. Agreement between methods doesn't show that they're right.", "quantities": [{"quantity": "the principal hyperfine coupling of ²⁷Al, for the shell and along the axis where it's largest in HSE06, in MHz", "methods_and_checks": ["These are calculated by DFT in VASP, in HSE06, a dielectric-dependent PBE0, r²SCAN and PBEsol, all at HSE06's static structure, with no spin–orbit coupling. Even in the hybrids, a small isotropic part can be off by tens of per cent or more for that reason, as each record's tests on radicals show. Each cell has one k-point. For the same spin density a coupling goes as 1/S. Against measured couplings, HSE06's median error in size was 7% for nuclei other than transition-metal guests' own, which passed our check, and 39% for those, which missed it: d³ and d⁵ ions were too small, and the d⁷ and d⁸ ions of Co, Ni and Cu too large."], "members": [{"member": "Be_Al, S = 1/2", "HSE06": -26.9, "DD-PBE0": -26.7, "r²SCAN": -25.4, "PBEsol": -19.3}, {"member": "C_N, S = 1/2", "HSE06": -31.5, "DD-PBE0": -31.3, "r²SCAN": -34.0, "PBEsol": -25.9}, {"member": "Ca_Al, S = 1/2", "HSE06": -30.6, "DD-PBE0": -30.5, "r²SCAN": -29.7, "PBEsol": -22.0}, {"member": "Ge_Al, S = 1/2", "note": "never the lowest charge. In PBEsol this coupling differs between the one k-point and a mesh by 16% of the larger.", "HSE06": 26.4, "DD-PBE0": 26.6, "r²SCAN": 26.8, "PBEsol": 26.8}, {"member": "H_i, S = 1/2", "note": "never the lowest charge", "HSE06": 49.4, "DD-PBE0": 50.0, "r²SCAN": 53.4}, {"member": "Hf_Al, S = 1/2", "note": "In PBEsol this coupling differs between the one k-point and a mesh by 23% of the larger.", "HSE06": 42.5, "DD-PBE0": 42.8, "r²SCAN": 43.8, "PBEsol": 50.5}, {"member": "Li_Al, S = 1", "HSE06": -15.1, "DD-PBE0": -15.0, "r²SCAN": -15.0, "PBEsol": -12.0}, {"member": "Mg_Al, S = 1/2", "HSE06": -27.2, "DD-PBE0": -27.0, "r²SCAN": -25.6, "PBEsol": -18.9}, {"member": "Ti_Al, S = 1/2", "note": "the PAW file's error in its metal's a is large", "HSE06": 16.3, "DD-PBE0": 16.6, "r²SCAN": 17.8, "PBEsol": 20.0}, {"member": "Zn_Al, S = 1/2", "HSE06": -25.3, "DD-PBE0": -25.1, "r²SCAN": -23.6, "PBEsol": -17.4}, {"member": "Zr_Al, S = 1/2", "note": "a small coupling of Zr is rough; the PAW file's error in its metal's a is large", "HSE06": 16.9, "DD-PBE0": 17.1, "r²SCAN": 17.5, "PBEsol": 18.4}, {"member": "v_Al, S = 3/2", "note": "another state is close", "HSE06": -9.93, "DD-PBE0": -9.85, "r²SCAN": -10.2, "PBEsol": -8.73}, {"member": "v_N, S = 1/2", "HSE06": 467.0, "DD-PBE0": 465.0, "r²SCAN": 489.0, "PBEsol": 421.0}]}, {"quantity": "the principal hyperfine coupling of ¹⁴N, for the shell and along the axis where it's largest in HSE06, in MHz", "methods_and_checks": ["These are calculated by DFT in VASP, in HSE06, a dielectric-dependent PBE0, r²SCAN and PBEsol, all at HSE06's static structure, with no spin–orbit coupling. Even in the hybrids, a small isotropic part can be off by tens of per cent or more for that reason, as each record's tests on radicals show. Each cell has one k-point. For the same spin density a coupling goes as 1/S. Against measured couplings, HSE06's median error in size was 7% for nuclei other than transition-metal guests' own, which passed our check, and 39% for those, which missed it: d³ and d⁵ ions were too small, and the d⁷ and d⁸ ions of Co, Ni and Cu too large."], "members": [{"member": "Be_Al, S = 1/2", "HSE06": 83.2, "DD-PBE0": 82.4, "r²SCAN": 96.1, "PBEsol": 59.0}, {"member": "C_N, S = 1/2", "HSE06": 11.1, "DD-PBE0": 11.1, "r²SCAN": 12.4, "PBEsol": 10.3}, {"member": "Ca_Al, S = 1/2", "HSE06": 94.1, "DD-PBE0": 93.4, "r²SCAN": 111.0, "PBEsol": 69.9}, {"member": "Ge_Al, S = 1/2", "note": "never the lowest charge", "HSE06": 90.1, "DD-PBE0": 90.2, "r²SCAN": 93.1, "PBEsol": 82.9}, {"member": "H_i, S = 1/2", "note": "never the lowest charge", "HSE06": 29.5, "DD-PBE0": 29.4, "r²SCAN": 32.3, "PBEsol": 26.5}, {"member": "Hf_Al, S = 1/2", "note": "In PBEsol this coupling differs between the one k-point and a mesh by 19% of the larger.", "HSE06": 28.7, "DD-PBE0": 28.8, "r²SCAN": 31.9, "PBEsol": 29.9}, {"member": "Li_Al, S = 1", "HSE06": 45.7, "DD-PBE0": 45.3, "r²SCAN": 53.8, "PBEsol": 32.5}, {"member": "Mg_Al, S = 1/2", "HSE06": 82.0, "DD-PBE0": 81.2, "r²SCAN": 94.6, "PBEsol": 56.3}, {"member": "Ti_Al, S = 1/2", "note": "the PAW file's error in its metal's a is large", "HSE06": -4.55, "DD-PBE0": -4.48, "r²SCAN": -4.8, "PBEsol": -3.97}, {"member": "Zn_Al, S = 1/2", "HSE06": 76.8, "DD-PBE0": 75.8, "r²SCAN": 88.2, "PBEsol": 53.9}, {"member": "Zr_Al, S = 1/2", "note": "a small coupling of Zr is rough; the PAW file's error in its metal's a is large", "HSE06": -4.45, "DD-PBE0": -4.37, "r²SCAN": -2.09, "PBEsol": -4.48}, {"member": "v_Al, S = 3/2", "note": "another state is close", "HSE06": 33.7, "DD-PBE0": 33.5, "r²SCAN": 40.5, "PBEsol": 28.0}, {"member": "v_N, S = 1/2", "HSE06": 30.3, "DD-PBE0": 30.2, "r²SCAN": 32.5, "PBEsol": 28.3}], "agreement": {"margin": 1.0, "all methods": {"on_each_member's_sign": {"agree": 13, "disagree": 0}, "on_each_pair's_order": {"agree": 69, "disagree": 5, "too_close_to_tell": 4}}, "DD-PBE0 against HSE06": {"on_each_member's_sign": {"agree": 13, "disagree": 0}, "on_each_pair's_order": {"agree": 75, "disagree": 0, "too_close_to_tell": 3}, "mean_difference": -0.288, "mean_absolute_difference_as_percent_of_the_mean_size": 0.7, "mean_absolute_difference_in_changes_between_members_as_percent_of_their_mean_size": 1.1}, "r²SCAN against HSE06": {"on_each_member's_sign": {"agree": 13, "disagree": 0}, "on_each_pair's_order": {"agree": 72, "disagree": 2, "too_close_to_tell": 4}, "mean_difference": 6.41, "mean_absolute_difference_as_percent_of_the_mean_size": 13.6, "mean_absolute_difference_in_changes_between_members_as_percent_of_their_mean_size": 15.0}, "PBEsol against HSE06": {"on_each_member's_sign": {"agree": 13, "disagree": 0}, "on_each_pair's_order": {"agree": 71, "disagree": 3, "too_close_to_tell": 4}, "mean_difference": -9.78, "mean_absolute_difference_as_percent_of_the_mean_size": 21.3, "mean_absolute_difference_in_changes_between_members_as_percent_of_their_mean_size": 29.3}}}]}